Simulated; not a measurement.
{"formula": "Ti6AgSb2", "space_group": "P-62m", "property": "Bader charges", "method": {"name": "r²SCAN, with Bader's analysis of the density", "program": "our DFT code", "known_error": "In our tests on over 100 crystals, our DFT code's and VASP's mean charges of an element differed by 0.01 e in the median, and by about 0.3 e at most, in perchlorates, where our DFT code's match a calculation with all the electrons."}, "notes": ["Sites are numbered by element in the order of the structure's list, and are given only where an element's atoms differ by 0.05 e or more.", "A Bader charge is not an oxidation state: in a salt it's usually smaller, and in an alloy it also counts how the atoms share the space.", "Our own script averages the atoms' charges, and gives any maximum of the density on a bond between two like atoms of a non-metal or metalloid to those atoms.", "Electrons between the atoms, as in an electride, count as an atom's unless the density has a maximum there.", "The values leave out spin–orbit coupling."], "caution": "The crystal's structure or ground state is in some doubt; see the notes after the results.", "structure": {"cell": {"a": 7.331, "c": 3.552}, "sites": [["Ti", "3f", 0.4041, 0, 0], ["Ti", "3g", 0.7434, 0, 0.5], ["Ag", "1a", 0, 0, 0], ["Sb", "2d", "1/3", "2/3", 0.5]], "relaxed_in": "r²SCAN", "starting_structure": "a guess, made by putting other elements into a known structure and scaling its cell"}, "values": {"mean_charges_e": {"Ti": 1.01, "Ag": -2.23, "Sb": -1.91}, "charges_of_unlike_sites_e": {"Ti1": 0.97, "Ti2": 1.05}, "mean_basin_volumes_Å3": {"Ti": 13.3, "Ag": 26.0, "Sb": 29.9}}, "ground_state": {"method": "r²SCAN", "program": "our DFT code", "energy_above_hull_meV_per_atom": 118, "magnetic_order": "antiferromagnetic", "kind_of_order_is_decided_in_this_method": false}, "notes_on_the_results": {"notes": ["The remaining notes are on the crystal's structure and ground state.", "The magnetic order is undecided, since the lowest states are too close to rank with confidence. DFT often gives a metal weak moments that the real one lacks, so this one's may not be real."]}, "run_times": {"this_property": ["Our DFT code, r²SCAN single point with Bader charges (18 atoms, 7×7×7 k-mesh, spin-polarised): 1.7 min on 16 vCPUs (Intel Xeon)."]}}